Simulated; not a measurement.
{"formula": "K4B2O5", "space_group": "C2/c", "property": "Bader charges", "method": {"name": "r²SCAN, with Bader's analysis of the density", "program": "our DFT code", "known_error": "In our tests on over 100 crystals, our DFT code's and VASP's mean charges of an element differed by 0.01 e in the median, and by about 0.3 e at most, in perchlorates, where our DFT code's match a calculation with all the electrons."}, "notes": ["A Bader charge is not an oxidation state: in a salt it's usually smaller, and in an alloy it also counts how the atoms share the space.", "Our own script averages the atoms' charges, and gives any maximum of the density on a bond between two like atoms of a non-metal or metalloid to those atoms.", "The remaining notes are on the crystal's structure and ground state.", "The gap in r²SCAN is typically 20 to 30% too narrow, by our tests."], "structure": {"cell": {"a": 11.619, "b": 9.062, "c": 6.753, "beta": 109.5}, "sites": [["K", "8f", 0.1386, 0.1628, 0.2604], ["K", "8f", 0.1395, 0.4641, 0.917], ["B", "8f", 0.0875, 0.178, 0.6733], ["O", "4e", 0, 0.895, 0.25], ["O", "8f", 0.0511, 0.3011, 0.5519], ["O", "8f", 0.2001, 0.1159, 0.7208]], "relaxed_in": "r²SCAN", "starting_structure": "a guess, made by putting other elements into another crystal's structure, and relaxing or resizing it with learned potentials"}, "values": {"mean_charges_e": {"K": 0.84, "B": 2.38, "O": -1.63}, "mean_basin_volumes_Å3": {"K": 18.9, "B": 1.8, "O": 17.7}}, "ground_state": {"method": "r²SCAN", "program": "our DFT code", "energy_above_hull_meV_per_atom": 0, "magnetic_order": "none"}, "run_times": {"this_property": ["Our DFT code, r²SCAN single point with Bader charges (22 atoms, 120 k-points): 12 s on 16 vCPUs (AMD EPYC)."]}}